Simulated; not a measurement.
{"formula": "Y6MnSn2S14", "space_group": "P3", "property": "magnetic ground state among collinear orders", "method": {"name": "r²SCAN", "program": "dft", "known_error": "On insulators without a U in our tests, it told rightly whether a magnet has a net moment or is an antiferromagnet in 124 of 135, missed measured ordered moments by 0.4 μB on average, and gave an order to 9 of 22 that really have none. Its competing phases and elements may have used one too. Put on one zero, their energies agreed within 0.13 meV per atom in nine of ten, but about one magnetic run in fifty ended in another state."}, "notes": ["The moments are spins alone, and a site's is that within a sphere whose radius is about 0.4 of its atom's shortest bond.", "A label such as S3 counts that element's sites, in the structure's order.", "The values with spin–orbit coupling rest on a further run, with no atom moved and the spins started along c. All the others leave it out."], "caution": "Some of these results are doubtful; see the notes after them.", "structure": {"cell": {"a": 9.696, "c": 6.235}, "sites": [["Y", "3d", 0.1541, 0.3581, 0], ["Y", "3d", 0.3632, 0.2098, 0.5124], ["Mn", "1a", 0, 0, 0.328], ["Sn", "1b", "1/3", "2/3", 0.4386], ["Sn", "1c", "2/3", "1/3", 0.9504], ["S", "1b", "1/3", "2/3", 0.8204], ["S", "1c", "2/3", "1/3", 0.3305], ["S", "3d", 0.1105, 0.2503, 0.5842], ["S", "3d", 0.0819, 0.5596, 0.2591], ["S", "3d", 0.2498, 0.1375, 0.1055], ["S", "3d", 0.5199, 0.0817, 0.7702]], "relaxed_in": "r²SCAN", "starting_structure": "a guess, made by putting other elements into a known structure and scaling its cell"}, "values": {"magnetic_order": "antiferromagnetic", "kind_of_order_is_decided_in_this_method": true, "net_moment_μB_per_formula_unit": 0.0, "site_moments_μB": {"Mn": [4.24, -4.24], "S3": [0.03, -0.03], "S5": [0.03, -0.03]}, "with_spin_orbit": {"sizes_of_spin_moments_μB": {"Mn": 4.24}}, "without_it_on_the_same_k_points": {"sizes_of_spin_moments_μB": {"Mn": 4.24}}, "list_of_orders": [{"order": "the ground state's order (spins opposed in all of the Mn–Mn pairs at 6.23 Å and none at 9.70 Å)", "energy_meV_per_magnetic_atom": -2.3}, {"order": "spins opposed in all of the Mn–Mn pairs at 6.23 Å and 2/3 at 9.70 Å", "energy_meV_per_magnetic_atom": -2.1}, {"order": "spins opposed in none of the Mn–Mn pairs at 6.23 Å and 2/3 at 9.70 Å", "energy_meV_per_magnetic_atom": -0.3}, {"order": "parallel spins", "energy_meV_per_magnetic_atom": 0}]}, "ground_state": {"method": "r²SCAN", "program": "dft", "energy_above_hull_meV_per_atom": 29}, "notes_on_the_results": {"notes": ["By their coarse meshes of k-points, the list's energies can be several meV off.", "The crystal's relaxation moved far from the starting structure.", "Spins are opposed in all of the Mn–Mn pairs at 6.23 Å. The spins form alternating (001) layers, 6.2 Å apart. With its spins parallel, the net moment is 5.00 μB per formula unit, which counts the spin outside the spheres too.", "This is the lowest state found from eight collinear starts. The list's distances and energies, per Mn, are from rougher runs with fewer k-points, on the structure relaxed from parallel spins. With the full k-points, and relaxed only where that promised a gain, this state lies 2.2 meV per Mn below parallel spins. Relaxing this order promised next to no gain, so its structure is the one to which the parallel start relaxed.", "Without a U, the gap in r²SCAN of a compound with moments on an open d shell can be several times too narrow."]}}